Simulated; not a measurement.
{"material": "P-3m1 SnSe₂(0001) on I4/mmm Ca₄P₂O(001)", "family": "junctions of semiconductors and insulators", "design": {"substrate": "Ca4P2O", "film": "SnSe2", "fit": 1}, "method": "One abrupt interface between two stoichiometric slabs in vacuum, at 0 K, with the film strained to the substrate. Indices are on the axes of each space group's standard setting. Each crystal was relaxed beforehand in r²SCAN+rVV10 in VASP. The learned potential PET-MAD ranked its faces and endings, and with D3 chose the arrangement, and but for magnetic metals and some other magnets set the film's thinning and inner displacements and each slab's far face, which DFT holds as they are. r²SCAN+rVV10 in our DFT code (PAW, 480 eV, dipole correction) relaxed up to 6 Å on each side of the interface, and the same atoms of each slab alone, for up to three pairs of endings. The values are those of the pair with the highest work of separation less the cost of its two cuts, which is the potential's less what the bare slabs gain in DFT. Band edges are those of the unstrained bulk crystals in HSE06, plus any spin–orbit shift from r²SCAN in VASP, lined up by the atoms' potentials in each slab's middle, and followed to the interface along any field there.", "check_against_measurements": {"summary": "The valence offsets were compared with published measurements on 103 pairs, whatever face was measured, and the conduction offsets on 40, many of them derived from measured gaps. They were 0.91 and 0.93 eV off (root mean square). Half of the valence offsets were within 0.38 eV, but 19 missed by over 1 eV, and the worst by 3.9 eV. Sorted afterwards, those with a face that is said to be made neutral by a partly filled plane, or with a warning of a field, did no better than predicting no change, and those with a gap of over 6 eV were about 1.2 eV off. The work and the dipole are unchecked. About a fifth of the library was added after this comparison: most of its magnets, ordered alloys and semimetals, every crystal of over 24 atoms, and those with Pr, Nd or a noble gas.", "properties": {"valence offset": {"bar": "missed, with a mean error in a change of 0.92 eV, against a bar of 0.35 and 1.76 for predicting no change", "least_change_taken_as_resolved": "0.95 eV"}, "conduction offset": {"bar": "missed, with a mean error in a change of 0.70 eV, against a bar of 0.35 and 1.42 for predicting no change", "least_change_taken_as_resolved": "0.95 eV"}}}, "known_limit": "Our DFT code often warns that a k-mesh, which is shifted off Γ, lacks the crystal's symmetry. For 107 bulk crystals with that warning, the HSE06 gaps were within 0.1 eV of VASP's. Its effect on the slabs is untested.", "warnings": ["Nothing tests how far the two crystals would react in time, or whether this interface could be grown. Other faces, endings or oxygen contents can give very different values."], "substrate": {"formula": "Ca4P2O", "space_group": "I4/mmm", "lattice_lengths_A": [4.483, 4.483, 15.008], "face": "(001)", "cells_in_the_ending": 1, "outer_planes_before_relaxing": "Ca, P at 0.6 Å, Ca₂O at 2.6 Å", "on_the_relaxed_bare_face": "each element's outermost atom lies at a depth of 0.0 Å for Ca, 0.4 Å for P and 2.4 Å for O", "hse06_gap_eV": 2.04, "r2scan_rvv10_gap_without_spin_orbit_coupling_eV": 1.58, "spin_orbit_coupling_included": false, "bare_ionisation_energy_eV": 3.98, "bare_electron_affinity_eV": 1.94}, "film": {"formula": "SnSe2", "space_group": "P-3m1", "lattice_lengths_A": [3.835, 3.835, 6.22], "face": "(0001)", "cells_in_the_ending": 1, "outer_planes_before_relaxing": "Se, Sn at 1.6 Å", "on_the_relaxed_bare_face": "each element's outermost atom lies at a depth of 0.0 Å for Se and 1.6 Å for Sn", "note": "The lattice lengths are the unstrained crystal's, and the bare levels the strained film's.", "hse06_gap_eV": 1.27, "r2scan_rvv10_gap_without_spin_orbit_coupling_eV": 0.89, "spin_orbit_coupling_included": true, "bare_ionisation_energy_eV": 6.33, "bare_electron_affinity_eV": 5.07}, "fit": "5 cells of SnSe₂(0001) on 3 of Ca₄P₂O(001), with [1-100] along [1-10], in 60.3 Å² and 123 atoms; the film is strained by −0.8% and −4.5% in the plane and +3.1% along its normal", "values": {"valence_offset_eV": -0.7, "conduction_offset_eV": -1.47, "work_of_separation_J_per_m2": 0.64, "shortest_distance_across_A": 2.99, "interface_dipole_eV": 1.65, "alignment": "staggered (type II), with the lower conduction edge in SnSe₂ and the higher valence edge in Ca₄P₂O"}, "standard_errors": {}, "definitions": {"valence_offset_eV": "The film's valence edge less the substrate's.", "conduction_offset_eV": "The film's conduction edge less the substrate's.", "work_of_separation_J_per_m2": "The energy to part the interface into two relaxed slabs, with the film still strained.", "shortest_distance_across_A": "The shortest distance between an atom of the substrate and one of the film.", "interface_dipole_eV": "How far joining raises the film's levels against the substrate's, from where a common vacuum level puts them."}, "search": ["the learned potential PET-MAD, with D3's dispersion, relaxed 32 placings, and has a work of separation of 0.85 J/m² for this one", "Ca₄P₂O ends, before relaxing and in one cell of its face, in Ca, P at 0.6 Å, Ca₂O at 2.6 Å", "SnSe₂ ends, before relaxing and in one cell of its face, in Se, Sn at 1.6 Å"], "other_endings": [], "bonding": "shortest distance across 2.99 Å (Se–Ca, the film's atom first); contacts within 1.17 times their covalent radii and 0.7 Å of both atoms' shortest: Se–Ca 11.6 per nm² at 2.99–3.37 Å", "structure": {"cell_A": [[4.483, 4.483, 0.0], [-8.966, 4.483, 0.0], [0.0, 0.0, 60.48]], "symbols": "Ca P Ca Ca O P Ca Ca P Ca Ca O P Ca Ca P Ca Ca O P Ca Ca P Ca Ca O P Ca Ca P Ca Ca O P Ca Ca P Ca Ca O P Ca Ca P Ca Ca O P Ca Ca P Ca Ca O P Ca Ca P Ca Ca O P Ca Se Sn Se Se Sn Se Se Sn Se Se Sn Se Se Sn Se Se Sn Se Se Sn Se Se Sn Se Se Sn Se Se Sn Se Se Sn Se Se Sn Se Se Sn Se Se Sn Se Se Sn Se Se Sn Se Se Sn Se Se Sn Se Se Sn Se Se Sn Se", "substrate_atoms": 63, "positions_from_the_learned_potential_A": [[-4.48, 4.49, 7.76], [-2.25, 6.72, 8.21], [-2.24, 4.48, 10.27], [-4.49, 6.72, 10.28], [-4.48, 4.48, 10.23], [-2.24, 6.72, 12.33], [-4.48, 4.48, 12.89], [-2.24, 6.72, 15.2], [-4.48, 4.48, 15.76], [-4.48, 6.72, 17.8], [-2.24, 4.48, 17.8], [-2.24, 6.72, 17.8], [-4.48, 4.48, 19.84], [-2.24, 6.72, 20.4], [-4.48, 4.48, 22.7], [-2.24, 6.72, 23.26], [-2.24, 4.47, 25.29], [-4.49, 6.71, 25.29], [-4.48, 4.48, 25.15], [-2.28, 6.68, 27.29], [-4.31, 4.62, 28.12], [0.0, 0.01, 7.76], [2.24, 2.24, 8.21], [-6.73, 4.48, 10.27], [-0.0, 2.24, 10.28], [-4.48, 8.96, 10.23], [2.24, 2.24, 12.33], [4.48, 4.48, 12.89], [2.24, 2.24, 15.2], [0.0, 0.0, 15.76], [-0.0, 2.24, 17.8], [-6.72, 4.48, 17.8], [2.24, 2.24, 17.8], [0.0, 0.0, 19.84], [2.24, 2.24, 20.4], [0.0, 0.0, 22.7], [2.24, 2.24, 23.26], [-6.72, 4.47, 25.38], [0.01, 2.23, 25.34], [-4.48, 8.96, 25.23], [-6.71, 6.74, 27.31], [-4.55, 8.87, 28.02], [0.0, 4.49, 7.76], [-2.25, 2.24, 8.21], [2.24, 4.48, 10.27], [-0.0, 6.72, 10.28], [-0.0, 4.48, 10.23], [-2.24, 2.24, 12.33], [-0.0, 4.48, 12.89], [-2.24, 2.24, 15.2], [-0.0, 4.48, 15.76], [0.0, 6.72, 17.8], [2.24, 4.48, 17.8], [-2.24, 2.24, 17.8], [-0.0, 4.48, 19.84], [-2.24, 2.24, 20.4], [0.0, 4.48, 22.7], [-2.24, 2.24, 23.26], [2.24, 4.49, 25.32], [-0.01, 6.73, 25.36], [0.0, 4.48, 25.23], [-2.24, 2.24, 27.31], [-0.03, 4.45, 28.02], [-3.26, 8.2, 52.72], [-2.66, 6.11, 51.12], [-5.64, 3.13, 49.51], [-3.22, 8.25, 46.41], [-2.62, 6.17, 44.8], [-5.6, 3.18, 43.18], [-3.22, 8.25, 39.99], [-2.62, 6.17, 38.38], [-5.6, 3.18, 36.77], [-3.14, 8.29, 33.75], [-2.58, 6.21, 32.16], [-5.53, 3.25, 30.48], [-1.47, 1.93, 52.72], [3.62, 4.32, 51.12], [0.63, 1.34, 49.51], [-1.43, 1.98, 46.41], [3.66, 4.37, 44.8], [0.67, 1.39, 43.18], [-1.43, 1.98, 39.99], [3.66, 4.37, 38.38], [0.67, 1.39, 36.77], [-1.41, 2.05, 33.74], [3.74, 4.44, 32.21], [0.69, 1.43, 30.51], [2.12, 2.82, 52.72], [-6.25, 5.22, 51.12], [-4.75, 6.72, 49.51], [2.16, 2.88, 46.41], [-6.21, 5.27, 44.8], [-4.71, 6.77, 43.18], [2.16, 2.88, 39.99], [-6.21, 5.27, 38.38], [-4.71, 6.77, 36.77], [2.21, 2.9, 33.74], [-6.13, 5.31, 32.15], [-4.62, 6.81, 30.47], [-4.16, 4.62, 52.72], [-3.56, 2.53, 51.12], [-2.06, 4.03, 49.51], [-4.12, 4.67, 46.41], [-3.52, 2.58, 44.8], [-2.02, 4.08, 43.18], [-4.12, 4.67, 39.99], [-3.52, 2.58, 38.38], [-2.02, 4.08, 36.77], [-4.06, 4.72, 33.75], [-3.47, 2.65, 32.13], [-1.98, 4.19, 30.47], [-0.57, 5.51, 52.72], [0.03, 3.42, 51.12], [1.53, 4.92, 49.51], [-0.53, 5.56, 46.41], [0.07, 3.48, 44.8], [1.57, 4.97, 43.18], [-0.53, 5.56, 39.99], [0.07, 3.48, 38.38], [1.57, 4.97, 36.77], [-0.49, 5.65, 33.75], [0.13, 3.57, 32.19], [1.61, 5.01, 30.5]], "relaxed_positions_A": [[-4.48, 4.49, 7.76], [-2.25, 6.72, 8.21], [-2.24, 4.48, 10.27], [-4.49, 6.72, 10.28], [-4.48, 4.48, 10.23], [-2.24, 6.72, 12.33], [-4.48, 4.48, 12.89], [-2.24, 6.72, 15.2], [-4.48, 4.48, 15.76], [-4.48, 6.72, 17.8], [-2.24, 4.48, 17.8], [-2.24, 6.72, 17.8], [-4.48, 4.48, 19.84], [-2.24, 6.72, 20.4], [-4.48, 4.48, 22.7], [-2.24, 6.72, 23.26], [-2.24, 4.48, 25.27], [-4.48, 6.72, 25.27], [-4.48, 4.48, 25.21], [-2.27, 6.69, 27.26], [-4.33, 4.62, 28.02], [0.0, 0.01, 7.76], [2.24, 2.24, 8.21], [-6.73, 4.48, 10.27], [-0.0, 2.24, 10.28], [-4.48, 8.96, 10.23], [2.24, 2.24, 12.33], [4.48, 4.48, 12.89], [2.24, 2.24, 15.2], [0.0, 0.0, 15.76], [0.0, 2.24, 17.8], [-6.72, 4.48, 17.8], [2.24, 2.24, 17.8], [0.0, 0.0, 19.84], [2.24, 2.24, 20.4], [0.0, 0.0, 22.7], [2.24, 2.24, 23.26], [-6.72, 4.47, 25.34], [0.01, 2.23, 25.31], [-4.48, 8.96, 25.27], [-6.72, 6.74, 27.28], [-4.55, 8.88, 27.94], [0.0, 4.49, 7.76], [-2.25, 2.24, 8.21], [2.24, 4.48, 10.27], [-0.0, 6.72, 10.28], [-0.0, 4.48, 10.23], [-2.24, 2.24, 12.33], [0.0, 4.48, 12.89], [-2.24, 2.24, 15.2], [0.0, 4.48, 15.76], [0.0, 6.72, 17.8], [2.24, 4.48, 17.8], [-2.24, 2.24, 17.8], [0.0, 4.48, 19.84], [-2.24, 2.24, 20.4], [0.0, 4.48, 22.7], [-2.24, 2.24, 23.26], [2.24, 4.49, 25.29], [-0.01, 6.73, 25.33], [-0.0, 4.48, 25.27], [-2.24, 2.24, 27.28], [-0.04, 4.46, 27.93], [-3.25, 8.24, 52.74], [-2.65, 6.15, 51.14], [-5.63, 3.17, 49.53], [-3.21, 8.29, 46.43], [-2.61, 6.2, 44.82], [-5.59, 3.22, 43.2], [-3.21, 8.29, 40.01], [-2.61, 6.2, 38.4], [-5.59, 3.22, 36.79], [-3.12, 8.29, 33.68], [-2.57, 6.22, 32.05], [-5.52, 3.28, 30.41], [-1.46, 1.96, 52.74], [3.63, 4.36, 51.14], [0.64, 1.37, 49.53], [-1.41, 2.01, 46.43], [3.67, 4.41, 44.82], [0.69, 1.42, 43.2], [-1.41, 2.01, 40.01], [3.67, 4.41, 38.4], [0.69, 1.42, 36.79], [-1.41, 2.07, 33.68], [3.75, 4.45, 32.15], [0.71, 1.44, 30.43], [2.13, 2.86, 52.74], [-6.23, 5.25, 51.14], [-4.73, 6.75, 49.53], [2.17, 2.91, 46.43], [-6.19, 5.31, 44.82], [-4.69, 6.8, 43.2], [2.17, 2.91, 40.01], [-6.19, 5.31, 38.4], [-4.69, 6.8, 36.79], [2.23, 2.91, 33.69], [-6.13, 5.33, 32.06], [-4.62, 6.83, 30.39], [-4.15, 4.65, 52.74], [-3.54, 2.56, 51.14], [-2.04, 4.06, 49.53], [-4.1, 4.7, 46.43], [-3.5, 2.62, 44.82], [-2.0, 4.11, 43.2], [-4.1, 4.7, 40.01], [-3.5, 2.62, 38.4], [-2.0, 4.11, 36.79], [-4.05, 4.74, 33.67], [-3.46, 2.66, 32.05], [-1.97, 4.19, 30.38], [-0.56, 5.55, 52.74], [0.04, 3.46, 51.14], [1.54, 4.96, 49.53], [-0.52, 5.6, 46.43], [0.08, 3.51, 44.82], [1.58, 5.01, 43.2], [-0.52, 5.6, 40.01], [0.08, 3.51, 38.4], [1.58, 5.01, 36.79], [-0.49, 5.67, 33.67], [0.14, 3.58, 32.12], [1.62, 5.03, 30.41]], "largest_force_eV_per_A": 0.027}, "run_times": ["structure search with the learned potential PET-MAD and D3 (123 atoms): 202 s on 16 vCPUs (AMD EPYC).", "r²SCAN+rVV10 potentials and edges of a bulk crystal in our DFT code, 2 runs (3 to 7 atoms): 5 s each on 16 vCPUs (AMD EPYC, Intel Xeon).", "HSE06 band edges of a bulk crystal in our DFT code, 2 runs (3 to 7 atoms): 6 s each on 16 vCPUs (AMD EPYC).", "r²SCAN+rVV10 relaxation of a slab in our DFT code, 3 runs (60 to 123 atoms): 76 to 736 s each on 16 vCPUs (Intel Xeon).", "r²SCAN+rVV10 single point of a slab in our DFT code, 3 runs (60 to 123 atoms): 60 to 232 s each on 16 vCPUs (Intel Xeon)."]}